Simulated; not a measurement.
{"reaction": "ZrF4 + BH3 → ZrHF3 + BH2F", "what": "Exchange of ligands in the gas: F on Zr changes places with H on the B of BH3.", "about": "One reaction of two uncharged molecules in the gas. The first is a precursor for atomic layer or chemical vapour deposition, a fragment of one or the product of its earlier exchanges, and the other a co-reactant, etchant, by-product or radical that it may meet. Such reactions run where doses overlap, and are only analogues of those on a surface. The reaction was listed by rule, so the same pair may react faster in another way, and its molecules may never have been made. Each is taken as a monomer, though some, such as BH3 and many of Al's, dimerise. Formulas show which atoms are joined, and no multiple bonds.", "method": {"program": "PySCF 2.15.1, in Gaussian basis sets with density fitting. Elements beyond Kr have scalar-relativistic core potentials, and lighter ones no relativity.", "search": "The learned potential OrbMol-v2 searched each molecule's shapes, conformers and spins. It sought the path from random guesses with the bonds half made, and by drawing the free molecules together, and followed each saddle down on both sides. Isomers of one complex are taken to interconvert freely.", "structures": "The lowest few forms of each molecule and the lowest path's saddles were relaxed in ωB97X-D3(BJ), in def2-TZVP with def2-SVP on C and H. So were that path's intermediates, and the reactants' complex and the deepest one where the potential binds them by over 34 kJ/mol, in one whole spin. That functional also gave the harmonic vibrations (by finite differences), the dipoles, the Mayer bond orders and the Hirshfeld charges, whose free atoms are spherical, spin-restricted Hartree–Fock ones.", "energies": "Single points on those structures in def2-TZVPD, with no counterpoise correction. ωB97M-V is the main method, and each molecule has the spin that is lowest in it. Open shells are unrestricted, and so is a singlet saddle, pair's complex or molecule with a partly filled d shell, where ωB97X-D3(BJ) finds that lower. Those states were tested for stability only in that functional, from which the others start. The d⁰ molecules of Cr, Ru and Os were tested too, unless a doubt says otherwise, but are taken as open shells only where all four functionals prefer that by 8 kJ/mol or more, since exact exchange favours it. Other singlet molecules are restricted and untested. r²SCAN has no exact exchange, and usually puts barriers too low. Spin–orbit coupling is left out, but for the levels of free O, OH and halogen atoms, which are from separate first-order PBE0 runs in our DFT code.", "CCSD(T)": "On restricted Hartree–Fock orbitals with a frozen core, in def2-TZVPP, plus MP2's change on going to def2-QZVPP. It isn't extrapolated to a complete basis. Transition metals' outer s and p shells, and the d shells of Ga to Br and In to I, are correlated in these valence bases with no counterpoise correction, which overbinds their saddles and complexes (by up to 26 kJ/mol, or 39%, in a few tests in MP2).", "thermal_terms": "Ideal gases at 1 bar, of rigid rotors with unscaled harmonic vibrations, each in one conformer. The entropy of modes under about 100 cm⁻¹ is damped by Grimme's formula. All the methods share these terms.", "rates": "Transition-state theory from the free reactants over each saddle, with Eckart's tunnelling. That is in series with their meeting, as hard spheres 5 Å across, and with the products' parting, by detailed balance with such a meeting (or for a single product, with its falling apart at kT/h). They're forward rates, in the limit of high pressure, with any complex in a steady state. An error of 10 kJ/mol changes one eightfold at 300 °C. The shared entropies' error can be tenfold too, and isn't in the spread."}, "known_errors": ["Against measurements on small molecules, ωB97M-V missed three of our five marks. Its reaction enthalpies are off by 7 kJ/mol on average (8%) in 27 cases with no transition metal, which passed, and by 20 (24%) in 14 with one, which missed. Its 16 rates of abstraction are off threefold on average, which passed. Its 12 other rates are off twentyfold, and their changes between like cases by 106%, which missed. The worst are its only two of transition metals: Ti(NMe2)4 with NH3 is ten million times too slow, for no known reason, and Fe(CO)4 with H2, which changes spin, 20,000 times too fast. Its 20 activation energies are off by 7 kJ/mol (42%), which missed. In that order CCSD(T), which lacks that Ti case, is off by 6%, 16%, elevenfold, eightfold and 21%. Four more cases have no calculated rate. Nearly all the rates are of silanes and germanes, and none is of Mo, W, Ru, Rh or Ir, nor of an exchange between centres, a silylation, an addition to an oxo or a transfer of O.", "In 47 random cases with a rate, most of them small, a separate search from other random starts gave one over ten times higher in 1 (2%), by 300,000 times, and over ten times lower in 2.", "DFT refines only the potential's lowest saddle for a stage, unless that fails. "], "molecules": {"ZrF4": {"spin": "singlet", "reacting_bonds": ["Zr–F 1.90 Å, order 0.92"], "charges_e": ["Zr +1.06"], "dipole_D": 0.01, "symmetry_number": 12}, "BH3": {"spin": "singlet", "reacting_bonds": ["B–H 1.20 Å, order 0.98"], "charges_e": ["B +0.18"], "dipole_D": 0.0, "symmetry_number": 6}, "ZrHF3": {"spin": "singlet", "reacting_bonds": ["Zr–H 1.85 Å, order 0.97"], "charges_e": ["Zr +0.95"], "dipole_D": 0.03, "symmetry_number": 3}, "BH2F": {"spin": "singlet", "reacting_bonds": ["B–F 1.32 Å, order 1.21"], "charges_e": ["B +0.26"], "dipole_D": 0.79, "symmetry_number": 2}}, "reaction_enthalpy_at_298_K_kJ_mol": {"ωB97M-V": 68.1, "PW6B95-D3(BJ)": 66.6, "PBE0-D3(BJ)": 68.6, "r²SCAN-D4": 75.6, "CCSD(T)": 73.8, "range": "9.0 kJ/mol, 13% of their mean size", "signs": "agree"}, "of_which_zero_point_kJ_mol": 0.8, "reaction_entropy_at_298_K_J_mol_K": 24.5, "ωB97M-V_reaction_free_energy_at_1_bar_kJ_mol": {"100 °C": 59.0, "200 °C": 56.7, "300 °C": 54.4, "400 °C": 52.2}, "paths": [{"whole_spin": "singlet", "tries": 64, "path": "The lowest found. A lower one may exist.", "stages": [{"no_barrier": "On the potential the free reactants can fall together into an intermediate with both the old and the new bonds with no barrier. ωB97X-D3(BJ) single points at 19 places on that approach, from +0 to -85 kJ/mol over those molecules in their lowest spins, show none over 4 kJ/mol, though one between two of them wouldn't show, and that functional and basis tend to bind more than ωB97M-V does."}, {"no_barrier": "On the potential the free products can fall together into an intermediate with both the old and the new bonds with no barrier. ωB97X-D3(BJ) single points at 25 places on that approach, from +0 to -157 kJ/mol over those molecules in their lowest spins, show none over 4 kJ/mol, though one between two of them wouldn't show, and that functional and basis tend to bind more than ωB97M-V does."}], "lowest_complexes_found": [{"what": "an intermediate with both the old and the new bonds", "enthalpy_over_the_free_reactants_at_298_K_kJ_mol": {"ωB97M-V": -63.2, "PW6B95-D3(BJ)": -71.9, "PBE0-D3(BJ)": -70.9, "r²SCAN-D4": -72.7, "range": "9.5 kJ/mol, 14% of their mean size", "signs": "agree"}, "entropy_at_298_K_J_mol_K": -131.9, "parting": ["Zr–F 2.16 Å, order 0.36", "B–H 1.25 Å, order 0.78"], "forming": ["Zr–H 2.23 Å, order 0.20", "B–F 1.53 Å, order 0.70"], "other_bonds_between_the_two": ["Zr–B 2.40 Å, order 0.31", "Zr–H 2.23 Å, order 0.20"], "charge_on_the_first_reactants_atoms_e": 0.07}]}], "rates": {"no_saddle": "The methods enter only by the reaction's free energy, so their agreement says nothing of the rate's error.", "°C": [100, 200, 300, 400], "log10_rate_constant_cm3_per_molecule_and_s": {"ωB97M-V": [-17.6, -15.6, -14.2, -13.3], "PW6B95-D3(BJ)": [-17.4, -15.4, -14.1, -13.2], "PBE0-D3(BJ)": [-17.7, -15.6, -14.3, -13.3], "r²SCAN-D4": [-18.7, -16.4, -14.9, -13.9], "CCSD(T)": [-18.4, -16.2, -14.7, -13.7], "range": [1.3, 1.0, 0.8, 0.7]}, "ωB97M-V_log10_chance_per_collision": [-8.4, -6.4, -5.1, -4.2], "ωB97M-V_limited_at_300_°C_by": "the products' parting, so this is only a ceiling, and the need to line up can make the real rate far lower"}, "run_times": ["search over shapes, conformers and spins, with the learned potential OrbMol-v2, 4 runs (4 to 5 atoms): 12 to 18 s each on 4 vCPUs (AMD EPYC, Intel Xeon).", "ωB97X-D3(BJ) relaxations and vibrations, and single points in four functionals, in PySCF (5 atoms): 78 s on 8 vCPUs (AMD EPYC).", "ωB97X-D3(BJ) relaxations and vibrations, and single points in four functionals, in PySCF, 3 runs (4 to 5 atoms): 14 to 95 s each on 4 vCPUs (AMD EPYC, Intel Xeon).", "search for a reaction's path, with the learned potential OrbMol-v2 (9 atoms): 154 s on 16 vCPUs (AMD EPYC).", "ωB97X-D3(BJ) single points along a path, in PySCF, 2 runs (9 atoms): 114 to 134 s each on 8 vCPUs (AMD EPYC).", "ωB97X-D3(BJ) relaxation of a complex, its vibrations, and single points in four functionals, in PySCF (9 atoms): 259 s on 8 vCPUs (AMD EPYC).", "CCSD(T) in a triple-zeta basis, and MP2 in that and a quadruple-zeta one, in PySCF, 2 runs (5 atoms): 114 to 151 s each on 8 vCPUs (AMD EPYC).", "CCSD(T) in a triple-zeta basis, and MP2 in that and a quadruple-zeta one, in PySCF, 2 runs (4 atoms): 5 to 11 s each on 4 vCPUs (AMD EPYC)."]}